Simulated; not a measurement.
{"series": "Local modes of C_O–La_Zr in Hf₀.₅Zr₀.₅O₂ in hafnia's polar orthorhombic form, with Hf and Zr in alternate (001) planes, by charge", "what_changes": "the charge", "about": "These values are gathered from the members' own records, and the series may have further members that aren't given here. A pair of members is compared in the methods that have both. The methods disagree on it if two put it in opposite orders, each by more than any stated margin, and it's otherwise too close to tell if one is within that margin. Signs are counted likewise. A percentage is null where the mean size is within the margin. Agreement between methods doesn't show that they're right.", "quantities": [{"quantity": "the harmonic wavenumber of the highest local vibrational mode of the defect's light atoms and their neighbours, in cm⁻¹", "methods_and_checks": ["Plane-wave PAW DFT in VASP, by finite displacements, in cells of 64 to 224 sites. Each method relaxes the defect itself, on one fixed lattice. A mode counts as local only outside the host's phonon bands, so a defect with none may still vibrate faster than one whose mode lies in a gap between them. Another method's value is for the mode that is highest in r²SCAN, though it may not be that method's own highest. It's r²SCAN's value times their ratio, which may be from a smaller cell or fewer k-points. A small v is a vacancy. For modes of heavier atoms, r²SCAN passed a check against 45 measured lines in semiconductors, with none in an oxide. It found no mode for one. Its harmonic values of the rest were 2.0% off on average and 9% at worst, and its changes between defects in one host were 8% off, with the right sign in 269 of the 270 that were over 3%. HSE06 was about 2% off, and PBEsol and RPBE 3 to 4% too low."], "members": [{"member": "-1", "note": "In r²SCAN it lies 11% above the host's phonon bands. The light atom with the largest share is C (86%), which is nearest to O at 1.56 Å and Hf at 2.12 Å.", "r²SCAN": 866.0, "HSE06": 873.0, "PBEsol": 843.0, "RPBE": 853.0}, {"member": "0", "note": "In r²SCAN it lies 19% above the host's phonon bands. The light atom with the largest share is C (61%), which is nearest to O at 1.44 Å and Hf at 2.17 Å.", "r²SCAN": 934.0, "HSE06": 985.0, "PBEsol": 957.0, "RPBE": 923.0}, {"member": "+1", "note": "In r²SCAN it lies 11% above the host's phonon bands. The light atom with the largest share is C (66%), which is nearest to O at 1.50 Å and O at 1.51 Å. Its form may be metastable in r²SCAN.", "r²SCAN": 871.0, "HSE06": 911.0, "PBEsol": 871.0, "RPBE": 852.0}], "agreement": {"margin": 10.0, "all methods": {"on_each_member's_sign": {"agree": 3, "disagree": 0}, "on_each_pair's_order": {"agree": 2, "disagree": 0, "too_close_to_tell": 1}}, "HSE06 against r²SCAN": {"on_each_member's_sign": {"agree": 3, "disagree": 0}, "on_each_pair's_order": {"agree": 2, "disagree": 0, "too_close_to_tell": 1}, "mean_difference": 32.7, "mean_absolute_difference_as_percent_of_the_mean_size": 3.7, "mean_absolute_difference_in_changes_between_members_as_percent_of_their_mean_size": 64.7}, "PBEsol against r²SCAN": {"on_each_member's_sign": {"agree": 3, "disagree": 0}, "on_each_pair's_order": {"agree": 2, "disagree": 0, "too_close_to_tell": 1}, "mean_difference": 0.0, "mean_absolute_difference_as_percent_of_the_mean_size": 1.7, "mean_absolute_difference_in_changes_between_members_as_percent_of_their_mean_size": 67.6}, "RPBE against r²SCAN": {"on_each_member's_sign": {"agree": 3, "disagree": 0}, "on_each_pair's_order": {"agree": 2, "disagree": 0, "too_close_to_tell": 1}, "mean_difference": -14.3, "mean_absolute_difference_as_percent_of_the_mean_size": 1.6, "mean_absolute_difference_in_changes_between_members_as_percent_of_their_mean_size": 11.8}}}]}